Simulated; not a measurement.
{"formula": "LuY3O6", "space_group": "C2", "property": "effective masses", "method": {"name": "r²SCAN without spin–orbit coupling or phonons, as the bare bands' conductivity masses, averaged over each edge's carriers at 300 K", "program": "The DFT code and BoltzTraP2 26.3.1", "known_error": "We have no test on bands as narrow as its holes', whose masses depend strongly on the functional, and whose real carriers often hop as small polarons, while in our tests the electrons' masses of 12 semiconductors were 8% off HSE06's."}, "notes": ["A carrier's mass is the harmonic mean over directions.", "The distance to the next band is the least at one k-point, among the states within 0.1 eV of the edge.", "r²SCAN puts lutetium's filled 4f level too high, so it may form the valence top here or mix into it, where a real crystal's doesn't.", "Coordinates of k are in the reciprocal axes of the conventional cell.", "The remaining notes are on the crystal's structure and ground state.", "The gap in r²SCAN is typically 20 to 30% too narrow, by our tests."], "structure": {"cell": {"a": 14.913, "b": 10.548, "c": 10.543, "beta": 134.99}, "sites": [["Lu", "2a", 0, 0, 0], ["Lu", "2a", 0, 0.498, 0], ["Lu", "4c", 0.249, 0.2819, 0.2166], ["Y", "2b", 0, 0.0636, 0.5], ["Y", "2b", 0, 0.5656, 0.5], ["Y", "4c", 0.0009, 0.2808, 0.2478], ["Y", "4c", 0.0005, 0.7827, 0.7504], ["Y", "4c", 0.2174, 0.5319, 0.4671], ["Y", "4c", 0.2187, 0.0319, 0.969], ["Y", "4c", 0.249, 0.7819, 0.2809], ["O", "4c", 0.0959, 0.6501, 0.2038], ["O", "4c", 0.0981, 0.4119, 0.4879], ["O", "4c", 0.0995, 0.1517, 0.995], ["O", "4c", 0.1017, 0.9104, 0.7087], ["O", "4c", 0.128, 0.9249, 0.2778], ["O", "4c", 0.1285, 0.423, 0.9793], ["O", "4c", 0.1301, 0.1409, 0.4787], ["O", "4c", 0.1305, 0.6427, 0.7814], ["O", "4c", 0.1395, 0.8818, 0.0202], ["O", "4c", 0.1409, 0.1842, 0.7626], ["O", "4c", 0.1417, 0.3798, 0.2587], ["O", "4c", 0.1432, 0.6863, 0.5239]], "relaxed_in": "r²SCAN", "starting_structure": "a guess, made by putting other elements into another crystal's structure, and relaxing or resizing it with learned potentials"}, "values": {"electron_mass_mₑ": 0.54, "electron_masses_by_direction_mₑ": {"along c": 0.54, "along b": 0.54, "normal to the bc plane": 0.55}, "electron_density_of_states_mass_mₑ": 0.53, "effective_density_of_conduction_states_at_300_K_per_cm3": 9.6e+18, "conduction_bottom_at": "Γ", "distance_to_the_next_conduction_band_eV": 0.51, "hole_mass_mₑ": 5.4, "hole_masses_by_direction_mₑ": {"at 4° from c": 4.2, "along b": 4.5, "at 4° from the normal to the bc plane": 11}, "hole_density_of_states_mass_mₑ": 9.8, "effective_density_of_valence_states_at_300_K_per_cm3": 7.7e+20, "valence_top_at": "near k = (0, 0.38, 0)", "distance_to_the_next_valence_band_eV": 0.0}, "ground_state": {"method": "r²SCAN", "program": "dft", "energy_above_hull_meV_per_atom": 2, "magnetic_order": "none"}, "run_times": {"this_property": ["r²SCAN single point with band energies, 6 runs (40 atoms, 24 k-points): from 16 s (bands at 1 k-point) to 3.8 min (bands at 320 k-points) on 16 vCPUs (AMD EPYC), summing to 14 min.", "BoltzTraP2, band interpolation and Boltzmann transport (40 atoms, 14 bands, 445 irreducible k-points): 6 s on 4 vCPUs (AMD EPYC).", "Together these used 3.7 vCPU-hours."]}}